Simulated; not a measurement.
{"formula": "Sc6NiP2", "space_group": "P-62m", "property": "plasma frequency and Fermi velocity", "method": {"name": "r²SCAN", "program": "The DFT code and BoltzTraP2 26.3.1", "known_error": "In our tests on 28 metals, its plasma frequencies missed the measured ones by 13% in the median and were mostly too high, most of all in the magnets Fe and FeSn, at 1.7 and 2.6 times the measured."}, "notes": ["BoltzTraP2 interpolated the bands from 120 irreducible k-points. The sums over the Fermi surface are at 300 K, without spin–orbit coupling. The plasma frequency is Drude's, unscreened. All electrons are taken to have one mean free path λ, which isn't calculated. Correlations that make electrons heavier are left out.", "These are the figures of the magnetic order that is given, and can change much with that order.", "The remaining notes are on the crystal's structure and ground state.", "r²SCAN can give a metal moments that are too large, or that the real one lacks, and can choose the wrong order."], "values": {"plasma_frequency_eV": 2.31, "rms_fermi_velocity_1e5_m_per_s": 2.57, "resistivity_times_mean_free_path_1e-16_ohm_m2": 24.4, "lowest_plasma_frequency_eV": 1.49, "highest_plasma_frequency_eV": 3.4, "resistivity_times_mean_free_path_along_best_axis_1e-16_ohm_m2": 11.5, "resistivity_times_mean_free_path_along_worst_axis_1e-16_ohm_m2": 56.2, "spin_polarisation_of_current_percent": 45}, "structure": {"cell": {"a": 7.233, "c": 3.749}, "sites": [["Sc", "3f", 0.4125, 0, 0], ["Sc", "3g", 0.7502, 0, 0.5], ["Ni", "1a", 0, 0, 0], ["P", "2d", "1/3", "2/3", 0.5]], "relaxed_in": "r²SCAN", "starting_structure": "a guess, made by putting other elements into a structure that a learned potential had relaxed, and scaling its cell"}, "ground_state": {"method": "r²SCAN", "program": "dft", "energy_above_hull_meV_per_atom": 38, "magnetic_order": "ferromagnetic"}, "notes_on_the_results": {"notes": ["The plasma frequency is 1.49 eV in the ab plane and 3.40 along c, with a root mean square of 2.31.", "The resistivity times λ is 56.2 × 10⁻¹⁶ Ω m² in the ab plane and 11.5 along c, with a harmonic mean of 24.4.", "The mean plasma frequency is 1.97 eV for the majority spin and 1.22 eV for the minority spin, which add in squares. In these sums the two spins have 0.46 and 0.12 states per eV and atom, with root-mean-square velocities of 2.45 and 2.97 × 10⁵ m/s. With one relaxation time, the current's spin polarisation is 45%, in favour of the majority spin."]}, "run_times": {"this_property": ["r²SCAN single point with band energies, 3 runs (9 atoms, 624 k-points, spin-polarised): from 17 s (bands at 56 k-points) to 34 s (bands at 320 k-points) on 16 vCPUs (AMD EPYC), summing to 70 s.", "BoltzTraP2, band interpolation and Boltzmann transport, 2 runs (9 atoms, 13 bands): 5 s (56 irreducible k-points) and 5 s (120 irreducible k-points) on 4 vCPUs (Intel Xeon).", "Together these used 19 vCPU-minutes."]}}